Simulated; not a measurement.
{"formula": "BaPt4Ga2", "space_group": "P4_2/mnm", "property": "Bader charges", "method": {"name": "r²SCAN, with Bader's analysis of the density", "program": "our DFT code", "known_error": "In our tests on over 100 crystals, our DFT code's and VASP's mean charges of an element differed by 0.01 e in the median, and by about 0.3 e at most, in perchlorates, where our DFT code's match a calculation with all the electrons."}, "notes": ["A Bader charge is not an oxidation state: in a salt it's usually smaller, and in an alloy it also counts how the atoms share the space.", "Our own script averages the atoms' charges, and gives any maximum of the density on a bond between two like atoms of a non-metal or metalloid to those atoms.", "Electrons between the atoms, as in an electride, count as an atom's unless the density has a maximum there.", "The values leave out spin–orbit coupling."], "values": {"mean_charges_e": {"Ba": 1.25, "Pt": -0.62, "Ga": 0.62}, "mean_basin_volumes_Å3": {"Ba": 22.5, "Pt": 20.2, "Ga": 12.7}}, "structure": {"cell": {"a": 8.001, "c": 4.023}, "sites": [["Ba", "2a", 0, 0, 0], ["Pt", "8i", 0.1582, 0.5853, 0], ["Ga", "4f", 0.2727, 0.2727, 0]], "relaxed_in": "r²SCAN", "starting_structure": "a guess, made by putting other elements into a known structure and scaling its cell"}, "ground_state": {"method": "r²SCAN", "program": "our DFT code", "energy_above_hull_meV_per_atom": 96, "magnetic_order": "none"}, "run_times": {"this_property": ["Our DFT code, r²SCAN single point with Bader charges (14 atoms, 350 k-points): 73 s on 4 vCPUs (Intel Xeon)."]}}